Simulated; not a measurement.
{"formula": "Mg3Rh2Al7", "space_group": "C2/c", "property": "orbital make-up of the electronic states", "method": {"name": "r²SCAN, with Löwdin's projections of the states", "program": "our DFT code", "known_error": "In our tests on 61 crystals, our DFT code and VASP agreed within 0.05 eV on a centre and 1 point on a share nine times in ten, but another choice of orbitals often changes a share by 10 to 60% of itself, and typically moves a centre by 0.1 eV, or by 0.3 for an early metal's d and 0.7 for a metal's p."}, "notes": ["Our DFT code projects the states on free atoms' orbitals, made orthogonal by Löwdin's method, and our own script averages over energy, so counts and shares are approximate.", "A shell's centre is the mean energy of the middle 80% of its filled states, over all its element's atoms, and its marks are the means around their 10% and 90% points. Its count includes its share of the bonds, so a formally empty shell has one too.", "Energies are from the Fermi level, and states are counted down to −12 eV, or −17 for Al 3p. A shell may have gaps between its marks, so its centre is a mean and needn't be a level. Weight in a distant band can pull a mark far out, and the centre too.", "Densities of states are of both spins, and are converged to about 5%, except beside narrow peaks and in dips. Those at the Fermi level are averaged over about 0.1 eV, so beside a steep edge they take in its tail.", "The rest of the states lies in shells that aren't named, such as most elements' outer s, or in no orbital, as between the atoms. Most metals' empty p shells aren't projected on, so their neighbours' counts and shares take in part of that weight."], "structure": {"cell": {"a": 9.269, "b": 9.481, "c": 9.71, "beta": 93.78}, "sites": [["Mg", "4e", 0, 0.1429, 0.25], ["Mg", "8f", 0.1998, 0.442, 0.3073], ["Rh", "8f", 0.2459, 0.2773, 0.8489], ["Al", "4e", 0, 0.7606, 0.25], ["Al", "8f", 0.0733, 0.3764, 0.0158], ["Al", "8f", 0.1189, 0.0743, 0.9708], ["Al", "8f", 0.2138, 0.3416, 0.5968]], "relaxed_in": "r²SCAN", "starting_structure": "a guess, made by putting other elements into a known structure and scaling its cell"}, "values": {"filled_shells": {"Rh 4d": {"electrons_per_atom": 8.7, "centre_eV": -3.33, "lower_mark_eV": -5.0, "upper_mark_eV": -1.7}, "Al 3p": {"electrons_per_atom": 2.4, "centre_eV": -3.45, "lower_mark_eV": -7.2, "upper_mark_eV": -0.8}}, "states_at_the_fermi_level_per_eV_per_atom": 0.3, "mean_states_per_eV_per_atom_in_ranges_from_the_fermi_level": {"−1.5 to 0 eV": 0.34, "−0.3 to 0 eV": 0.32, "0 to 0.3 eV": 0.31, "0 to 1.5 eV": 0.29}, "shares_at_the_fermi_level_percent": {"Al 3p": 58, "Rh 4d": 16, "the rest": 25}, "states_at_the_fermi_level_per_eV_per_atom_of_its_element": {"Rh 4d": 0.29, "Al 3p": 0.3}}, "ground_state": {"method": "r²SCAN", "program": "our DFT code", "energy_above_hull_meV_per_atom": 33, "magnetic_order": "none"}, "notes_on_the_results": {"notes": ["Within 1.5 eV of the Fermi level the density of states, per eV and atom and averaged over about 0.1 eV, is highest (0.52) at the lower end of that range. Within 1.5 eV of the Fermi level it is lowest (0.22) at +1.40 eV."]}, "run_times": {"this_property": ["Our DFT code, r²SCAN single point with density of states (24 atoms, 144 k-points, 700-point k-mesh for the density of states): 52 s on 16 vCPUs (AMD EPYC)."]}}